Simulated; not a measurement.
{"reaction": "Ir(EtCp)(chd) + HI → Ir(chd)I + EtCpH", "what": "Protolysis in the gas: the I of HI takes the place of EtCp on Ir, and that leaves with its H.", "abbreviations": {"EtCpH": "1-ethylcyclopentadiene, C7H10", "EtCp": "ethylcyclopentadienyl, C7H9", "chd": "1,3-cyclohexadiene, C6H8"}, "about": "One reaction of two uncharged molecules in the gas. The first is a precursor for atomic layer or chemical vapour deposition, a fragment of one or the product of its earlier exchanges, and the other a co-reactant, etchant, by-product or radical that it may meet. Such reactions run where doses overlap, and are only analogues of those on a surface. The reaction was listed by rule, so the same pair may react faster in another way, and its molecules may never have been made. Each is taken as a monomer, though some, such as BH3 and many of Al's, dimerise. Formulas show which atoms are joined, and no multiple bonds.", "method": {"program": "PySCF 2.15.1, in Gaussian basis sets with density fitting. Elements beyond Kr have scalar-relativistic core potentials, and lighter ones no relativity.", "search": "The learned potential OrbMol-v2 searched each molecule's shapes, conformers and spins. It sought the path from random guesses with the bonds half made, and by drawing the free molecules together, and followed each saddle down on both sides. Isomers of one complex are taken to interconvert freely.", "structures": "The lowest few forms of each molecule and the lowest path's saddles were relaxed in ωB97X-D3(BJ), in def2-TZVP with def2-SVP on C and H. So were that path's intermediates, and the reactants' complex and the deepest one where the potential binds them by over 34 kJ/mol, in one whole spin. That functional also gave the harmonic vibrations (by finite differences), the dipoles, the Mayer bond orders and the Hirshfeld charges, whose free atoms are spherical, spin-restricted Hartree–Fock ones.", "energies": "Single points on those structures in def2-TZVPD, with no counterpoise correction. ωB97M-V is the main method, and each molecule has the spin that is lowest in it. Open shells are unrestricted, and so is a singlet saddle, pair's complex or molecule with a partly filled d shell, where ωB97X-D3(BJ) finds that lower. Those states were tested for stability only in that functional, from which the others start. The d⁰ molecules of Cr, Ru and Os were tested too, unless a doubt says otherwise, but are taken as open shells only where all four functionals prefer that by 8 kJ/mol or more, since exact exchange favours it. Other singlet molecules are restricted and untested. r²SCAN has no exact exchange, and usually puts barriers too low. Spin–orbit coupling is left out, but for the levels of free O, OH and halogen atoms, which are from separate first-order PBE0 runs in our DFT code.", "thermal_terms": "Ideal gases at 1 bar, of rigid rotors with unscaled harmonic vibrations, each in one conformer. The entropy of modes under about 100 cm⁻¹ is damped by Grimme's formula. All the methods share these terms.", "rates": "Transition-state theory from the free reactants over each saddle, with Eckart's tunnelling. That is in series with their meeting, as hard spheres 5 Å across, and with the products' parting, by detailed balance with such a meeting (or for a single product, with its falling apart at kT/h). They're forward rates, in the limit of high pressure, with any complex in a steady state. An error of 10 kJ/mol changes one eightfold at 300 °C. The shared entropies' error can be tenfold too, and isn't in the spread."}, "known_errors": ["Against measurements on small molecules, ωB97M-V missed three of our five marks. Its reaction enthalpies are off by 7 kJ/mol on average (8%) in 27 cases with no transition metal, which passed, and by 20 (24%) in 14 with one, which missed. Its 16 rates of abstraction are off threefold on average, which passed. Its 12 other rates are off twentyfold, and their changes between like cases by 106%, which missed. The worst are its only two of transition metals: Ti(NMe2)4 with NH3 is ten million times too slow, for no known reason, and Fe(CO)4 with H2, which changes spin, 20,000 times too fast. Its 20 activation energies are off by 7 kJ/mol (42%), which missed. In that order CCSD(T), which lacks that Ti case, is off by 6%, 16%, elevenfold, eightfold and 21%. Four more cases have no calculated rate. Nearly all the rates are of silanes and germanes, and none is of Mo, W, Ru, Rh or Ir, nor of an exchange between centres, a silylation, an addition to an oxo or a transfer of O.", "In 47 random cases with a rate, most of them small, a separate search from other random starts gave one over ten times higher in 1 (2%), by 300,000 times, and over ten times lower in 2.", "DFT refines only the potential's lowest saddle for a stage, unless that fails. "], "molecules": {"Ir(EtCp)(chd)": {"spin": "singlet", "reacting_bonds": ["Ir–C 2.19 Å, order 0.48; summed over that group's 5 donor atoms, 2.12"], "charges_e": ["Ir +0.15"], "dipole_D": 1.07, "symmetry_number": 1}, "HI": {"spin": "singlet", "reacting_bonds": ["H–I 1.61 Å, order 0.99"], "dipole_D": 0.51, "symmetry_number": 1}, "Ir(chd)I": {"spin": "singlet", "reacting_bonds": ["Ir–I 2.52 Å, order 1.01"], "charges_e": ["Ir +0.10"], "dipole_D": 4.59, "symmetry_number": 1}, "EtCpH": {"spin": "singlet", "reacting_bonds": ["H–C 1.11 Å, order 0.92"], "dipole_D": 0.76, "symmetry_number": 1}}, "reaction_enthalpy_at_298_K_kJ_mol": {"ωB97M-V": 90.2, "PW6B95-D3(BJ)": 80.0, "PBE0-D3(BJ)": 77.9, "r²SCAN-D4": 67.6, "range": "22.6 kJ/mol, 29% of their mean size", "signs": "agree"}, "of_which_zero_point_kJ_mol": 9.7, "reaction_entropy_at_298_K_J_mol_K": 53.8, "ωB97M-V_reaction_free_energy_at_1_bar_kJ_mol": {"100 °C": 70.3, "200 °C": 65.3, "300 °C": 60.6, "400 °C": 56.0}, "paths": [{"whole_spin": "singlet", "tries": 280, "path": "The lowest found. A lower one may exist.", "stages": [{"imaginary_mode_cm-1": "173i", "enthalpy_over_the_free_reactants_at_298_K_kJ_mol": {"ωB97M-V": 80.4, "PW6B95-D3(BJ)": 71.7, "PBE0-D3(BJ)": 65.1, "r²SCAN-D4": 60.1, "range": "20.3 kJ/mol, 29% of their mean size", "signs": "agree"}, "of_which_zero_point_kJ_mol": 11.4, "entropy_at_298_K_J_mol_K": -153.3, "parting": ["Ir–C 2.20 Å, order 0.44; summed over that group's 5 donor atoms, 1.79", "H–I 2.52 Å, order 0.19"], "forming": ["Ir–I 3.92 Å, order 0.12", "H–C 1.16 Å, order 0.76"], "charge_on_the_first_reactants_atoms_e": 0.57, "structure_Å": "Ir 0.00 0.00 0.00; C -0.45 -3.90 -0.47; H 0.35 -3.48 0.16; H -0.78 -4.84 -0.01; H -0.02 -4.14 -1.46; C -1.61 -2.91 -0.58; H -2.07 -2.74 0.41; H -2.41 -3.32 -1.22; C -1.23 -1.57 -1.14; C -0.09 -1.23 -1.86; H 0.72 -1.90 -2.15; C -0.15 0.20 -2.18; H 0.60 0.75 -2.75; C -1.34 0.72 -1.66; H -1.67 1.76 -1.75; C -2.13 -0.37 -1.03; H -3.18 -0.52 -1.35; C 0.43 0.46 2.05; H -0.44 0.69 2.68; C 0.99 1.44 1.17; H 0.70 2.49 1.19; C 1.88 0.84 0.19; H 2.20 1.50 -0.63; C 2.92 -0.18 0.63; H 3.36 -0.64 -0.27; H 3.74 0.34 1.15; C 2.26 -1.25 1.52; H 2.79 -1.36 2.48; H 2.29 -2.24 1.03; C 0.80 -0.89 1.79; H 0.18 -1.64 2.28; I -2.95 -0.81 2.45; H -2.30 -0.17 0.10"}], "lowest_complexes_found": [{"what": "the products' complex", "enthalpy_over_the_free_reactants_at_298_K_kJ_mol": {"ωB97M-V": -56.8, "PW6B95-D3(BJ)": -56.4, "PBE0-D3(BJ)": -66.7, "r²SCAN-D4": -62.5, "range": "10.3 kJ/mol, 17% of their mean size", "signs": "agree"}, "entropy_at_298_K_J_mol_K": -164.7, "parting": ["Ir–C 2.14 Å, order 0.50; summed over that group's 5 donor atoms, 2.13", "H–I 2.76 Å, order 0.00"], "forming": ["Ir–I 2.66 Å, order 0.77", "H–C 1.10 Å, order 0.95"], "charge_on_the_first_reactants_atoms_e": 0.19}]}], "rates": {"°C": [100, 200, 300, 400], "log10_rate_constant_cm3_per_molecule_and_s": {"ωB97M-V": [-25.8, -23.3, -21.7, -20.5], "PW6B95-D3(BJ)": [-24.5, -22.3, -20.9, -19.9], "PBE0-D3(BJ)": [-23.6, -21.6, -20.3, -19.4], "r²SCAN-D4": [-22.9, -21.1, -19.8, -19.0], "range": [2.9, 2.2, 1.9, 1.5]}, "ωB97M-V_log10_chance_per_collision": [-16.1, -13.7, -12.1, -11.0], "ωB97M-V_limited_at_300_°C_by": "a saddle", "ωB97M-V_tunnelling_factor_at_the_highest_saddle": [1.0, 1.0, 1.0, 1.0]}, "run_times": ["search over shapes, conformers and spins, with the learned potential OrbMol-v2 (31 atoms): 228 s on 16 vCPUs (AMD EPYC).", "ωB97X-D3(BJ) relaxations and vibrations, and single points in four functionals, in PySCF (31 atoms): 3,992 s on 16 vCPUs (AMD EPYC).", "search over shapes, conformers and spins, with the learned potential OrbMol-v2, 3 runs (2 to 17 atoms): 7 to 39 s each on 4 vCPUs (AMD EPYC, Intel Xeon).", "ωB97X-D3(BJ) relaxations and vibrations, and single points in four functionals, in PySCF, 2 runs (2 to 17 atoms): 11 to 633 s each on 4 vCPUs (AMD EPYC).", "ωB97X-D3(BJ) relaxations and vibrations, and single points in four functionals, in PySCF (16 atoms): 753 s on 8 vCPUs (AMD EPYC).", "search for a reaction's path, with the learned potential OrbMol-v2, 2 runs (33 atoms): 2,549 to 3,185 s each on 16 vCPUs (AMD EPYC).", "ωB97X-D3(BJ) saddle search and vibrations, and single points in four functionals, in PySCF (33 atoms): 4,366 s on 16 vCPUs (AMD EPYC).", "ωB97X-D3(BJ) relaxation of a complex, its vibrations, and single points in four functionals, in PySCF (33 atoms): 6,662 s on 16 vCPUs (AMD EPYC)."]}